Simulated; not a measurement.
{"formula": "KEu4F10", "space_group": "I4/m", "property": "magnetic ground state among collinear orders", "method": {"name": "r²SCAN", "program": "dft", "known_error": "On compounds whose moments are Eu's in our tests, it told rightly whether a magnet has a net moment or is an antiferromagnet in 40 of 65, gave a net moment to 25 of the 51 antiferromagnets, and gave moments to all 6 that have no magnetic order. Its competing phases and elements may have used any of our builds. Put on one zero, their energies agreed within 0.13 meV per atom in nine of ten, but about one magnetic run in fifty ended in another state."}, "notes": ["The moments are spins alone, and a site's is that within a sphere whose radius is about 0.4 of its atom's shortest bond.", "The polarisation is averaged over about 0.1 eV.", "Eu's filled 4f levels lie too high, and can add states of one spin at the Fermi level, so the polarisation may be far too large.", "r²SCAN puts Eu's filled 4f levels too high, which narrows the gap of a compound of divalent Eu or closes it, and its volume can be 5% too small.", "Without a U, r²SCAN can turn an insulating oxide or halide with moments into a metal.", "r²SCAN can choose the wrong magnetic order in a metal."], "caution": "Some of these results are doubtful; see the notes after them.", "values": {"magnetic_order": "ferromagnetic", "kind_of_order_is_decided_in_this_method": false, "net_moment_μB_per_formula_unit": 27.0, "magnetisation_T": 1.3, "site_moments_μB": {"Eu": 6.58}, "spin_polarisation_at_fermi_level_percent": 100, "whole_band_gap_of_the_insulating_spin_eV": 7.73, "list_of_orders": [{"order": "parallel spins", "energy_meV_per_magnetic_atom": 0}, {"order": "spins opposed in half of the Eu–Eu pairs at 4.05 Å, none at 4.07 Å and half at 4.13 Å", "energy_meV_per_magnetic_atom": 1.7}, {"order": "spins opposed in half of the Eu–Eu pairs at 4.05 Å, none at 4.07 Å and all at 4.13 Å", "energy_meV_per_magnetic_atom": 1.8}, {"order": "spins opposed in none of the Eu–Eu pairs at 4.05 Å, half at 4.07 Å and all at 4.13 Å", "energy_meV_per_magnetic_atom": 1.9}, {"order": "spins opposed in all of the Eu–Eu pairs at 4.05 Å, all at 4.07 Å and none at 4.13 Å", "energy_meV_per_magnetic_atom": 1.9}]}, "structure": {"cell": {"a": 9.136, "c": 5.79}, "sites": [["K", "2a", 0, 0, 0], ["Eu", "8h", 0.2017, 0.3976, 0], ["F", "4d", 0, 0.5, 0.25], ["F", "16i", 0.1031, 0.2122, 0.2632]], "relaxed_in": "r²SCAN", "starting_structure": "a guess, made by putting other elements into another crystal's structure, and relaxing or resizing it with learned potentials"}, "ground_state": {"method": "r²SCAN", "program": "dft", "energy_above_hull_meV_per_atom": 0}, "notes_on_the_results": {"notes": ["By their coarse meshes of k-points, the list's energies can be several meV off.", "The magnetic order is undecided, since the lowest states are too close to rank with confidence. One of them has opposed spins and no net moment, and the values are for another.", "This is the lowest state found from ten collinear starts. The list's distances and energies, per Eu, are from rougher runs with fewer k-points, on the structure relaxed from parallel spins. With the full k-points, and relaxed only where that promised a gain, the best other state lies 1.7 meV per Eu higher. The list leaves out further states, from +2.1 up.", "The ground state's Fermi level lies less than 0.1 eV below a gap of about 1.5 eV, with 1 hole between them for every 15 atoms. It is a half-metal, with its gap in the minority spin."]}}